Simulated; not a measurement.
{"series": "Pairs of In on a site of Si with a defect on a site of Si in silicon, at the charge -1", "what_changes": "the partner", "about": "These values are gathered from the members' own records, and the series may have further members that aren't given here. A pair of members is compared in the methods that have both. The methods disagree on it if two put it in opposite orders, each by more than any stated margin, and it's otherwise too close to tell if one is within that margin. Signs are counted likewise. A percentage is null where the mean size is within the margin. Agreement between methods doesn't show that they're right.", "quantities": [{"quantity": "the relaxation volume with the Fermi level tied to the valence band's edge, in Å³", "methods_and_checks": ["Plane-wave PAW DFT, from supercells' stresses, with each method on its own lattice. Against measurements, and as a share of their mean size, HSE06 missed the volumes of 12 dopants in Si, Ge, GaAs and diamond by 20% on average, the pressure shifts of 16 levels in Si, Ge, GaAs and InP by 19%, and the traceless dipoles of 6 defects in Si and diamond by 26%, with every clear sign right. Most of those levels' shifts are largely the band's own. No other host was checked, and so no oxide or nitride."], "members": [{"member": "Al on a site of Si", "HSE06": 16.8, "DD-r²SCAN": 16.6, "r²SCAN": 16.5}, {"member": "Au on a site of Si", "HSE06": 14.2, "DD-r²SCAN": 13.8, "r²SCAN": 13.9}, {"member": "B on a site of Si", "HSE06": -4.8, "DD-r²SCAN": -4.8, "r²SCAN": -5.0}, {"member": "C on a site of Si", "HSE06": -12.9, "DD-r²SCAN": -12.6, "r²SCAN": -12.6}, {"member": "Ga on a site of Si", "HSE06": 15.0, "DD-r²SCAN": 14.3, "r²SCAN": 14.2}, {"member": "In on a site of Si", "HSE06": 22.5, "DD-r²SCAN": 22.2, "r²SCAN": 22.3}, {"member": "Pt on a site of Si", "HSE06": 9.2, "DD-r²SCAN": 9.2, "r²SCAN": 9.4}, {"member": "Zn on a site of Si", "HSE06": 14.1, "DD-r²SCAN": 13.1, "r²SCAN": 12.7}, {"member": "a vacancy of Si", "HSE06": -11.9, "DD-r²SCAN": -11.5, "r²SCAN": -11.5}], "agreement": {"margin": 0.7, "all methods": {"on_each_member's_sign": {"agree": 9, "disagree": 0}, "on_each_pair's_order": {"agree": 34, "disagree": 0, "too_close_to_tell": 2}}, "DD-r²SCAN against HSE06": {"on_each_member's_sign": {"agree": 9, "disagree": 0}, "on_each_pair's_order": {"agree": 34, "disagree": 0, "too_close_to_tell": 2}, "mean_difference": -0.211, "mean_absolute_difference_as_percent_of_the_mean_size": 2.7, "mean_absolute_difference_in_changes_between_members_as_percent_of_their_mean_size": 3.6}, "r²SCAN against HSE06": {"on_each_member's_sign": {"agree": 9, "disagree": 0}, "on_each_pair's_order": {"agree": 34, "disagree": 0, "too_close_to_tell": 2}, "mean_difference": -0.256, "mean_absolute_difference_as_percent_of_the_mean_size": 3.4, "mean_absolute_difference_in_changes_between_members_as_percent_of_their_mean_size": 4.3}}}]}